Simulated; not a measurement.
{"title": "Ordered monolayers of R–C≡CH (R = octyl) on bare Au(111)", "method": "Plane-wave PAW DFT in VASP 6.6.1, at 0 K with no vibrations. rev-vdW-DF2 relaxed the structures, and r²SCAN+rVV10, optB88-vdW and BEEF-vdW are single points on those. The three vdW-DFs use VASP's recommended PAW datasets at 500 eV, and r²SCAN+rVV10 harder ones at 600 eV. The single points have real-space projectors, a dipole correction and on a metal a finer mesh of k-points than the relaxations. Smearing is Gaussian, of 0.15 eV on a metal and otherwise 0.03, and energies are extrapolated to none. At each density, rigid molecules with extended chains were packed from random starts, the learned potential PET-MAD-S with D3 relaxed and varied the best of those, and DFT relaxed the lowest few. The free molecule is the lowest of up to four conformers, with its chain extended.", "known_errors": "This kind of calculation missed our marks against measured monolayers, each of which was compared at its measured density, or else at the one with the lowest energy per molecule. For 33 layers the change of work function was off by 0.5 to 0.6 eV (69 to 87%, by the functional), mostly too negative, which is about as poor as guessing one value. Only 8 of those were measured from a clean face, and there rev-vdW-DF2 was off by 0.4 eV (56%). The tilts of 22 were off by 23° (109%), mostly too large. The thicknesses of 13 were off by 18%, and the densities of 18 by 19%, both mostly too small. The energies are unchecked. A second, harder search of 55 random layers found a packing over 0.1 eV lower for 3 of them, by up to 0.3 eV (16%). It moved their changes of work function, which depend strongly on the packing, by about 0.14 eV (12%) on average, and by up to 1.6 eV. Finer k-points moved 16 layers' energies by at most 0.02 eV (0.3% on average). The layer is a perfect crystal with at most three molecules in its cell, on a flat face. So small a cell can space the heads unevenly, which overstates a layer's crowding. A real layer has disordered chains, domains and pinholes, and may rebuild the face, as thiolates do on Cu, Ag and Au by binding adatoms. The search started from the stated form of the head, with acidic protons free to move, so another form may be lower. No barrier to forming the layer, or to its falling apart, was calculated. The energies leave out the entropy that a gas loses on binding, and any solvent, so they don't by themselves say which density forms. ", "face": {"name": "bare Au(111)", "made": "The slab was cut from the bulk crystal, with 4 atomic layers. The lowest 2 are held at the bulk's places. It keeps the lattice constants of r²SCAN+rVV10, and was relaxed again in each layer's own cell.", "caveat": "The slab lacks the real face's herringbone reconstruction."}, "molecule": {"formula": "C₁₀H₁₈", "smiles": "C#CCCCCCCCC", "R": "octyl"}, "equation": "R–C≡CH → RCC* + ½ H₂", "notation": "* marks what is on the face, and a negative energy is downhill from the clean face and the gas. A tilt is from the face's normal, and the thickness runs from the clean face's highest atom to each molecule's highest, both other than H, and is averaged over the cell's molecules. The change of work function is that of the vacuum level over the face, against that under the slab.", "layers": [{"molecules_per_nm²": 5.49, "area_per_molecule_Å²": 18.2, "molecules_in_the_cell": 2, "k_points": "6×9", "energy_of_the_equation_per_molecule_eV": {"rev-vdW-DF2": -0.41, "r²SCAN+rVV10": -0.49, "optB88-vdW": -0.6, "BEEF-vdW": 0.2}, "energy_per_area_in_rev-vdW-DF2_eV_per_nm²": -2.2, "change_of_work_function_eV": {"rev-vdW-DF2": -2.27, "r²SCAN+rVV10": -2.24, "optB88-vdW": -2.22, "BEEF-vdW": -2.06}, "work_function_of_the_clean_slab_eV": {"rev-vdW-DF2": 5.48, "r²SCAN+rVV10": 5.28, "optB88-vdW": 5.49, "BEEF-vdW": 5.37}, "tilt_of_each_tail_degrees": [14, 21], "thickness_Å": 12.1, "gauche_bonds_within_the_cell's_tails": 0, "each_molecule's_bonds_to_the_face_Å": ["C–Au 2.04, C–Au 2.49", "C–Au 2.16, C–Au 2.19, C–Au 2.33"], "packings_relaxed_with_the_potential": 80, "DFT's_other_packings_above_it_eV_per_molecule": [0.04, 0.29]}, {"molecules_per_nm²": 4.58, "area_per_molecule_Å²": 21.8, "molecules_in_the_cell": 1, "k_points": "9×9", "energy_of_the_equation_per_molecule_eV": {"rev-vdW-DF2": -0.42, "r²SCAN+rVV10": -0.5, "optB88-vdW": -0.62, "BEEF-vdW": 0.2}, "energy_per_area_in_rev-vdW-DF2_eV_per_nm²": -1.9, "change_of_work_function_eV": {"rev-vdW-DF2": -2.19, "r²SCAN+rVV10": -2.16, "optB88-vdW": -2.14, "BEEF-vdW": -2.01}, "work_function_of_the_clean_slab_eV": {"rev-vdW-DF2": 5.44, "r²SCAN+rVV10": 5.25, "optB88-vdW": 5.46, "BEEF-vdW": 5.34}, "tilt_of_each_tail_degrees": [40], "thickness_Å": 10.3, "gauche_bonds_within_the_cell's_tails": 0, "each_molecule's_bonds_to_the_face_Å": ["C–Au 2.09, C–Au 2.32, C–Au 2.42"], "packings_relaxed_with_the_potential": 54, "DFT's_other_packings_above_it_eV_per_molecule": [0.08, 0.09]}, {"molecules_per_nm²": 3.92, "area_per_molecule_Å²": 25.5, "molecules_in_the_cell": 2, "k_points": "4×9", "energy_of_the_equation_per_molecule_eV": {"rev-vdW-DF2": -0.42, "r²SCAN+rVV10": -0.52, "optB88-vdW": -0.6, "BEEF-vdW": 0.22}, "energy_per_area_in_rev-vdW-DF2_eV_per_nm²": -1.7, "change_of_work_function_eV": {"rev-vdW-DF2": -1.9, "r²SCAN+rVV10": -1.88, "optB88-vdW": -1.87, "BEEF-vdW": -1.74}, "work_function_of_the_clean_slab_eV": {"rev-vdW-DF2": 5.49, "r²SCAN+rVV10": 5.3, "optB88-vdW": 5.51, "BEEF-vdW": 5.39}, "tilt_of_each_tail_degrees": [47, 49], "thickness_Å": 9.2, "gauche_bonds_within_the_cell's_tails": 0, "each_molecule's_bonds_to_the_face_Å": ["C–Au 2.07, C–Au 2.45, C–Au 2.46", "C–Au 2.10, C–Au 2.28, C–Au 2.34"], "packings_relaxed_with_the_potential": 80, "DFT's_other_packings_above_it_eV_per_molecule": [0.03, 0.09]}], "between_the_densities": {"molecules_per_nm²_with_the_lowest_energy_per_molecule": {"rev-vdW-DF2": 4.58, "r²SCAN+rVV10": 3.92, "optB88-vdW": 4.58, "BEEF-vdW": 4.58}, "one_density_is_within_0.05_eV_of_the_lowest_in_every_method": true, "energy_of_each_added_molecule_eV": {"from 3.92 to 4.58 per nm²": {"rev-vdW-DF2": -0.4, "r²SCAN+rVV10": -0.4, "optB88-vdW": -0.8, "BEEF-vdW": 0.1}, "from 4.58 to 5.49 per nm²": {"rev-vdW-DF2": -0.3, "r²SCAN+rVV10": -0.4, "optB88-vdW": -0.5, "BEEF-vdW": 0.2}}, "note": "An added molecule's energy is a small difference between two layers, which magnifies their errors several times."}, "structure_of_one_layer": {"molecules_per_nm²": 4.58, "cell_Å": [[-0.0, 5.022, 0.0], [-4.349, -2.511, 0.0], [0.0, 0.0, 36.0]], "atoms_Å": ["Au -2.90 1.67 1.00 held", "Au -1.45 0.84 3.37 held", "Au 0.01 -0.02 5.75", "Au -2.96 1.66 8.16", "Au -1.45 -0.84 1.00 held", "Au 0.00 3.35 3.37 held", "Au -2.90 -0.00 5.73", "Au -1.45 -0.97 8.25", "Au 0.00 1.67 1.00 held", "Au -2.90 -1.67 3.37 held", "Au -1.45 2.54 5.79", "Au 0.07 1.66 8.09", "C -1.49 -4.41 9.62", "C -1.27 -3.78 10.68", "C -0.95 -2.98 11.84", "C 0.42 -3.34 12.45", "C 0.69 -2.58 13.75", "C 2.02 -2.95 14.41", "C 2.26 -2.21 15.72", "C 3.57 -2.59 16.41", "C 3.79 -1.87 17.74", "C 5.09 -2.27 18.43", "H -0.95 -1.91 11.55", "H -1.74 -3.09 12.61", "H 0.45 -4.43 12.64", "H 1.21 -3.13 11.70", "H -0.13 -2.76 14.46", "H 0.67 -1.49 13.54", "H 2.85 -2.76 13.71", "H 2.03 -4.04 14.60", "H 2.24 -1.12 15.54", "H 1.42 -2.41 16.41", "H 3.60 -3.68 16.57", "H 4.42 -2.37 15.73", "H 3.77 -0.78 17.58", "H 2.93 -2.09 18.41", "H 5.11 -3.34 18.65", "H 5.23 -1.72 19.38", "H 5.96 -2.05 17.79"]}, "run_times": ["rev-vdW-DF2 relaxation of a molecule in VASP, with the learned potential PET-MAD-S choosing the steps (28 atoms): 249 s on 32 vCPUs (AMD EPYC).", "single points of a molecule in VASP, in rev-vdW-DF2, optB88-vdW, BEEF-vdW (28 atoms): 320 s on 32 vCPUs (AMD EPYC).", "single points of a molecule in VASP, in r²SCAN+rVV10 (28 atoms): 280 s on 32 vCPUs (AMD EPYC).", "rev-vdW-DF2 relaxation of a molecule in VASP, with the learned potential PET-MAD-S choosing the steps (2 atoms): 160 s on 8 vCPUs (AMD EPYC).", "single points of a molecule in VASP, in rev-vdW-DF2, optB88-vdW, BEEF-vdW (2 atoms): 206 s on 8 vCPUs (AMD EPYC).", "single points of a molecule in VASP, in r²SCAN+rVV10 (2 atoms): 183 s on 8 vCPUs (AMD EPYC).", "search over packings with the learned potential PET-MAD-S and D3, 2 runs (74 to 82 atoms): 294 to 478 s each on 32 vCPUs (AMD EPYC).", "rev-vdW-DF2 relaxation in VASP, with the learned potential PET-MAD-S choosing the steps, 6 runs (74 to 82 atoms): 1,622 to 6,507 s each on 32 vCPUs (AMD EPYC, Intel Xeon).", "rev-vdW-DF2 relaxation in VASP, with the learned potential PET-MAD-S choosing the steps, 10 runs (12 to 39 atoms): 606 to 3,084 s each on 16 vCPUs (AMD EPYC).", "single points in VASP, in rev-vdW-DF2, optB88-vdW, BEEF-vdW, 3 runs (74 to 82 atoms): 895 to 2,335 s each on 32 vCPUs (AMD EPYC, Intel Xeon).", "single points in VASP, in r²SCAN+rVV10, 6 runs (12 to 82 atoms): 898 to 5,023 s each on 32 vCPUs (AMD EPYC, Intel Xeon).", "single points in VASP, in rev-vdW-DF2, with spin, 2 runs (74 to 82 atoms): 523 to 678 s each on 32 vCPUs (AMD EPYC).", "single points in VASP, in rev-vdW-DF2, optB88-vdW, BEEF-vdW, 5 runs (12 to 39 atoms): 1,344 to 2,278 s each on 16 vCPUs (AMD EPYC).", "search over packings with the learned potential PET-MAD-S and D3 (39 atoms): 122 s on 16 vCPUs (AMD EPYC).", "single points in VASP, in rev-vdW-DF2, with spin (39 atoms): 597 s on 16 vCPUs (Intel Xeon)."]}